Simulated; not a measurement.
{"series": "Ordered monolayers: R = phenyl; bare Ti(0001); 4.49 molecules per nm²", "what_changes": "the head", "about": "These values are gathered from the members' own records, and the series may have further members that aren't given here. A pair of members is compared in the methods that have both. The methods disagree on it if two put it in opposite orders, each by more than any stated margin, and it's otherwise too close to tell if one is within that margin. Signs are counted likewise. A percentage is null where the mean size is within the margin. Agreement between methods doesn't show that they're right.", "quantities": [{"quantity": "the energy of the equation, per molecule, in eV", "methods_and_checks": ["Plane-wave PAW DFT in VASP 6.6.1, at 0 K with no vibrations. rev-vdW-DF2 relaxed the structures, and r²SCAN+rVV10, optB88-vdW and BEEF-vdW are single points on those. These calculations missed our marks against measured monolayers, as their changes of work function are off by 69 to 87%, mostly too negative, and their energies are unchecked. A second, harder search of 55 random layers found a packing over 0.1 eV lower for 3 of them, by up to 0.3 eV (16%). It moved their changes of work function, which depend strongly on the packing, by about 0.14 eV (12%) on average, and by up to 1.6 eV."], "members": [{"member": "R–COOH → RCOO* + ½ H₂", "note": "A carboxylate has bent over, and binds through its carbon too, with two single C–O bonds. Its dipole is unlike the upright form's. A run with spin in rev-vdW-DF2, on the relaxations' k-points, kept 3.5 μB a cell, which the values leave out.", "rev-vdW-DF2": -5.19, "r²SCAN+rVV10": -5.69, "optB88-vdW": -5.43, "BEEF-vdW": -4.54}, {"member": "R–NH₂ → RNH₂*", "note": "This layer is overcrowded: in rev-vdW-DF2 that of 3.37 per nm², at -3.16 eV a molecule, is lower even per area. Not every molecule has a bond to the face, going by distances. A ring has leant over, and binds the metal through its own carbons, so its values are unlike an upright layer's, which in BEEF-vdW is often the lower. A run with spin in rev-vdW-DF2, on the relaxations' k-points, kept 4.0 μB a cell, which the values leave out.", "rev-vdW-DF2": -2.29, "r²SCAN+rVV10": -2.67, "optB88-vdW": -2.28, "BEEF-vdW": -1.61}, {"member": "R–SH → RS* + ½ H₂", "note": "A ring has leant over, and binds the metal through its own carbons, so its values are unlike an upright layer's, which in BEEF-vdW is often the lower. A run with spin in rev-vdW-DF2, on the relaxations' k-points, kept 4.2 μB a cell, which the values leave out.", "rev-vdW-DF2": -3.77, "r²SCAN+rVV10": -4.2, "optB88-vdW": -3.66, "BEEF-vdW": -2.85}], "agreement": {"margin": 0.1, "all methods": {"on_each_member's_sign": {"agree": 3, "disagree": 0}, "on_each_pair's_order": {"agree": 3, "disagree": 0}}, "r²SCAN+rVV10 against rev-vdW-DF2": {"on_each_member's_sign": {"agree": 3, "disagree": 0}, "on_each_pair's_order": {"agree": 3, "disagree": 0}, "mean_difference": -0.437, "mean_absolute_difference_as_percent_of_the_mean_size": 11.6, "mean_absolute_difference_in_changes_between_members_as_percent_of_their_mean_size": 4.1}, "optB88-vdW against rev-vdW-DF2": {"on_each_member's_sign": {"agree": 3, "disagree": 0}, "on_each_pair's_order": {"agree": 3, "disagree": 0}, "mean_difference": -0.04, "mean_absolute_difference_as_percent_of_the_mean_size": 3.2, "mean_absolute_difference_in_changes_between_members_as_percent_of_their_mean_size": 12.1}, "BEEF-vdW against rev-vdW-DF2": {"on_each_member's_sign": {"agree": 3, "disagree": 0}, "on_each_pair's_order": {"agree": 3, "disagree": 0}, "mean_difference": 0.75, "mean_absolute_difference_as_percent_of_the_mean_size": 20.0, "mean_absolute_difference_in_changes_between_members_as_percent_of_their_mean_size": 9.3}}}, {"quantity": "the change of work function, in eV", "methods_and_checks": ["Plane-wave PAW DFT in VASP 6.6.1, at 0 K with no vibrations. rev-vdW-DF2 relaxed the structures, and r²SCAN+rVV10, optB88-vdW and BEEF-vdW are single points on those. These calculations missed our marks against measured monolayers, as their changes of work function are off by 69 to 87%, mostly too negative, and their energies are unchecked. A second, harder search of 55 random layers found a packing over 0.1 eV lower for 3 of them, by up to 0.3 eV (16%). It moved their changes of work function, which depend strongly on the packing, by about 0.14 eV (12%) on average, and by up to 1.6 eV."], "members": [{"member": "R–COOH → RCOO* + ½ H₂", "note": "A carboxylate has bent over, and binds through its carbon too, with two single C–O bonds. Its dipole is unlike the upright form's. A run with spin in rev-vdW-DF2, on the relaxations' k-points, kept 3.5 μB a cell, which the values leave out.", "rev-vdW-DF2": -1.33, "r²SCAN+rVV10": -1.58, "optB88-vdW": -1.27, "BEEF-vdW": -1.17}, {"member": "R–NH₂ → RNH₂*", "note": "This layer is overcrowded: in rev-vdW-DF2 that of 3.37 per nm², at -3.16 eV a molecule, is lower even per area. Not every molecule has a bond to the face, going by distances. A ring has leant over, and binds the metal through its own carbons, so its values are unlike an upright layer's, which in BEEF-vdW is often the lower. A run with spin in rev-vdW-DF2, on the relaxations' k-points, kept 4.0 μB a cell, which the values leave out.", "rev-vdW-DF2": -1.9, "r²SCAN+rVV10": -2.21, "optB88-vdW": -1.89, "BEEF-vdW": -1.79}, {"member": "R–SH → RS* + ½ H₂", "note": "A ring has leant over, and binds the metal through its own carbons, so its values are unlike an upright layer's, which in BEEF-vdW is often the lower. A run with spin in rev-vdW-DF2, on the relaxations' k-points, kept 4.2 μB a cell, which the values leave out.", "rev-vdW-DF2": -1.72, "r²SCAN+rVV10": -1.98, "optB88-vdW": -1.67, "BEEF-vdW": -1.55}], "agreement": {"margin": 0.3, "all methods": {"on_each_member's_sign": {"agree": 3, "disagree": 0}, "on_each_pair's_order": {"agree": 2, "disagree": 0, "too_close_to_tell": 1}}, "r²SCAN+rVV10 against rev-vdW-DF2": {"on_each_member's_sign": {"agree": 3, "disagree": 0}, "on_each_pair's_order": {"agree": 2, "disagree": 0, "too_close_to_tell": 1}, "mean_difference": -0.273, "mean_absolute_difference_as_percent_of_the_mean_size": 16.6, "mean_absolute_difference_in_changes_between_members_as_percent_of_their_mean_size": 10.5}, "optB88-vdW against rev-vdW-DF2": {"on_each_member's_sign": {"agree": 3, "disagree": 0}, "on_each_pair's_order": {"agree": 2, "disagree": 0, "too_close_to_tell": 1}, "mean_difference": 0.04, "mean_absolute_difference_as_percent_of_the_mean_size": 2.4, "mean_absolute_difference_in_changes_between_members_as_percent_of_their_mean_size": 8.8}, "BEEF-vdW against rev-vdW-DF2": {"on_each_member's_sign": {"agree": 3, "disagree": 0}, "on_each_pair's_order": {"agree": 2, "disagree": 0, "too_close_to_tell": 1}, "mean_difference": 0.147, "mean_absolute_difference_as_percent_of_the_mean_size": 8.9, "mean_absolute_difference_in_changes_between_members_as_percent_of_their_mean_size": 10.5}}}]}